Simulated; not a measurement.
{"series": "Wet etching by F⁻, with 3 further water molecules: MF₃–M′H₃", "what_changes": "the elements M and M′", "about": "These values are gathered from the members' own records, and the series may have further members that aren't given here. A pair of members is compared in the methods that have both. The methods disagree on it if two put it in opposite orders, each by more than any stated margin, and it's otherwise too close to tell if one is within that margin. Signs are counted likewise. A percentage is null where the mean size is within the margin. Agreement between methods doesn't show that they're right.", "quantities": [{"quantity": "the free-energy barrier at 25 °C, in kJ/mol, as the largest rise from the separate reactants, their complex or an intermediate", "methods_and_checks": ["Each cluster is a free molecule, whose name gives the bond that breaks after a dash, or as atoms 1 and 2 of its SMILES, and one step's rate isn't a film's etch rate. The functionals' values are def2-TZVPD single points by PySCF 2.15.1, in SMD water unless another continuum is named, on B3LYP-D4's structures, which a learned potential proposed, and with B3LYP-D4's vibrations. Any CCSD(T) is Psi4 1.11's DLPNO, with MP2's correction to the basis limit and ωB97M-V's solvation. The separate reactants are the cluster alone, and the etchant with its waters, each at 1 mol/L but for water, which is pure. Every method's barrier is along the path whose top is the lowest found by ωB97M-V, though it may start from a minimum beside that path, and every method's highest free energy is on that same path, which needn't be the lowest by the other methods. These calculations missed their check against measurements. ωB97M-V's barriers are 13 kJ/mol (17%) off on average for molecules in water, and order 49 of 53 clearly different pairs rightly, but its differences are about as far off as the measured ones are large. Against films' etch rates it's 27 kJ/mol (30%) off for Si, Ge and their compounds, and 44 (54%) too low for metals' oxides. It orders only 24 of 35 clear pairs of films rightly, and wrongly makes nitride faster than silica in dilute HF, and Ge slower than Si in H₂O₂."], "members": [{"member": "SiF₃–SiH₃", "note": "Associative.", "ωB97M-V": 74.4, "PBE0-D3(BJ)": 77.1, "r²SCAN-D4": 66.9, "LC-ωPBE-D3(BJ)": 91.4, "CCSD(T)": 82.0, "ωB97M-V in C-PCM": 72.2}, {"member": "SiF₃–GeH₃", "note": "Associative.", "ωB97M-V": 51.3, "PBE0-D3(BJ)": 55.7, "r²SCAN-D4": 43.9, "LC-ωPBE-D3(BJ)": 74.2, "CCSD(T)": 51.5, "ωB97M-V in C-PCM": 52.5}, {"member": "GeF₃–SiH₃", "note": "Associative.", "ωB97M-V": 160.0, "PBE0-D3(BJ)": 150.0, "r²SCAN-D4": 135.0, "LC-ωPBE-D3(BJ)": 163.4, "CCSD(T)": 177.2, "ωB97M-V in C-PCM": 156.8}, {"member": "GeF₃–GeH₃", "note": "Associative.", "ωB97M-V": 145.2, "PBE0-D3(BJ)": 138.3, "r²SCAN-D4": 128.0, "LC-ωPBE-D3(BJ)": 154.1, "ωB97M-V in C-PCM": 141.2}, {"member": "SiF₃–SnH₃", "note": "Associative. Its record lists a doubt.", "ωB97M-V": 28.2, "PBE0-D3(BJ)": 31.6, "r²SCAN-D4": 26.3, "LC-ωPBE-D3(BJ)": 31.7, "CCSD(T)": 30.9, "ωB97M-V in C-PCM": 29.6}, {"member": "GeF₃–SnH₃", "note": "Associative.", "ωB97M-V": 117.3, "PBE0-D3(BJ)": 115.7, "r²SCAN-D4": 100.4, "LC-ωPBE-D3(BJ)": 131.4, "ωB97M-V in C-PCM": 103.0}], "agreement": {"margin": 4.0, "all methods": {"on_each_member's_sign": {"agree": 6, "disagree": 0}, "on_each_pair's_order": {"agree": 15, "disagree": 0}}, "PBE0-D3(BJ) against ωB97M-V": {"on_each_member's_sign": {"agree": 6, "disagree": 0}, "on_each_pair's_order": {"agree": 15, "disagree": 0}, "mean_difference": -1.33, "mean_absolute_difference_as_percent_of_the_mean_size": 5.0, "mean_absolute_difference_in_changes_between_members_as_percent_of_their_mean_size": 10.9}, "r²SCAN-D4 against ωB97M-V": {"on_each_member's_sign": {"agree": 6, "disagree": 0}, "on_each_pair's_order": {"agree": 15, "disagree": 0}, "mean_difference": -12.6, "mean_absolute_difference_as_percent_of_the_mean_size": 13.2, "mean_absolute_difference_in_changes_between_members_as_percent_of_their_mean_size": 15.7}, "LC-ωPBE-D3(BJ) against ωB97M-V": {"on_each_member's_sign": {"agree": 6, "disagree": 0}, "on_each_pair's_order": {"agree": 15, "disagree": 0}, "mean_difference": 11.6, "mean_absolute_difference_as_percent_of_the_mean_size": 12.1, "mean_absolute_difference_in_changes_between_members_as_percent_of_their_mean_size": 14.6}, "ωB97M-V in C-PCM against ωB97M-V": {"on_each_member's_sign": {"agree": 6, "disagree": 0}, "on_each_pair's_order": {"agree": 15, "disagree": 0}, "mean_difference": -3.52, "mean_absolute_difference_as_percent_of_the_mean_size": 4.6, "mean_absolute_difference_in_changes_between_members_as_percent_of_their_mean_size": 9.7}, "CCSD(T) against ωB97M-V": {"on_each_member's_sign": {"agree": 4, "disagree": 0}, "on_each_pair's_order": {"agree": 6, "disagree": 0}, "mean_difference": 6.92, "mean_absolute_difference_as_percent_of_the_mean_size": 8.8, "mean_absolute_difference_in_changes_between_members_as_percent_of_their_mean_size": 13.4}}}, {"quantity": "the path's highest free energy above the separate reactants at 25 °C, in kJ/mol", "methods_and_checks": ["Each cluster is a free molecule, whose name gives the bond that breaks after a dash, or as atoms 1 and 2 of its SMILES, and one step's rate isn't a film's etch rate. The functionals' values are def2-TZVPD single points by PySCF 2.15.1, in SMD water unless another continuum is named, on B3LYP-D4's structures, which a learned potential proposed, and with B3LYP-D4's vibrations. Any CCSD(T) is Psi4 1.11's DLPNO, with MP2's correction to the basis limit and ωB97M-V's solvation. The separate reactants are the cluster alone, and the etchant with its waters, each at 1 mol/L but for water, which is pure. Every method's barrier is along the path whose top is the lowest found by ωB97M-V, though it may start from a minimum beside that path, and every method's highest free energy is on that same path, which needn't be the lowest by the other methods. These calculations missed their check against measurements. ωB97M-V's barriers are 13 kJ/mol (17%) off on average for molecules in water, and order 49 of 53 clearly different pairs rightly, but its differences are about as far off as the measured ones are large. Against films' etch rates it's 27 kJ/mol (30%) off for Si, Ge and their compounds, and 44 (54%) too low for metals' oxides. It orders only 24 of 35 clear pairs of films rightly, and wrongly makes nitride faster than silica in dilute HF, and Ge slower than Si in H₂O₂."], "members": [{"member": "SiF₃–SiH₃", "ωB97M-V": 51.2, "PBE0-D3(BJ)": 59.4, "r²SCAN-D4": 43.9, "LC-ωPBE-D3(BJ)": 74.3, "CCSD(T)": 63.4, "ωB97M-V in C-PCM": 45.8}, {"member": "SiF₃–GeH₃", "ωB97M-V": 30.7, "PBE0-D3(BJ)": 38.2, "r²SCAN-D4": 28.5, "LC-ωPBE-D3(BJ)": 58.0, "CCSD(T)": 33.4, "ωB97M-V in C-PCM": 35.4}, {"member": "GeF₃–SiH₃", "ωB97M-V": 144.2, "PBE0-D3(BJ)": 139.5, "r²SCAN-D4": 113.4, "LC-ωPBE-D3(BJ)": 156.2, "CCSD(T)": 172.9, "ωB97M-V in C-PCM": 133.3}, {"member": "GeF₃–GeH₃", "ωB97M-V": 135.7, "PBE0-D3(BJ)": 135.8, "r²SCAN-D4": 112.7, "LC-ωPBE-D3(BJ)": 150.6, "ωB97M-V in C-PCM": 116.0}, {"member": "SiF₃–SnH₃", "ωB97M-V": 28.2, "PBE0-D3(BJ)": 31.6, "r²SCAN-D4": 26.3, "LC-ωPBE-D3(BJ)": 31.5, "CCSD(T)": 30.9, "ωB97M-V in C-PCM": 29.6}, {"member": "GeF₃–SnH₃", "ωB97M-V": 116.4, "PBE0-D3(BJ)": 115.7, "r²SCAN-D4": 93.7, "LC-ωPBE-D3(BJ)": 131.4, "ωB97M-V in C-PCM": 84.2}], "agreement": {"margin": 4.0, "all methods": {"on_each_member's_sign": {"agree": 6, "disagree": 0}, "on_each_pair's_order": {"agree": 13, "disagree": 0, "too_close_to_tell": 2}}, "PBE0-D3(BJ) against ωB97M-V": {"on_each_member's_sign": {"agree": 6, "disagree": 0}, "on_each_pair's_order": {"agree": 13, "disagree": 0, "too_close_to_tell": 2}, "mean_difference": 2.3, "mean_absolute_difference_as_percent_of_the_mean_size": 4.9, "mean_absolute_difference_in_changes_between_members_as_percent_of_their_mean_size": 9.6}, "r²SCAN-D4 against ωB97M-V": {"on_each_member's_sign": {"agree": 6, "disagree": 0}, "on_each_pair's_order": {"agree": 13, "disagree": 0, "too_close_to_tell": 2}, "mean_difference": -14.6, "mean_absolute_difference_as_percent_of_the_mean_size": 17.4, "mean_absolute_difference_in_changes_between_members_as_percent_of_their_mean_size": 23.2}, "LC-ωPBE-D3(BJ) against ωB97M-V": {"on_each_member's_sign": {"agree": 6, "disagree": 0}, "on_each_pair's_order": {"agree": 14, "disagree": 0, "too_close_to_tell": 1}, "mean_difference": 15.9, "mean_absolute_difference_as_percent_of_the_mean_size": 18.9, "mean_absolute_difference_in_changes_between_members_as_percent_of_their_mean_size": 16.0}, "ωB97M-V in C-PCM against ωB97M-V": {"on_each_member's_sign": {"agree": 6, "disagree": 0}, "on_each_pair's_order": {"agree": 14, "disagree": 0, "too_close_to_tell": 1}, "mean_difference": -10.3, "mean_absolute_difference_as_percent_of_the_mean_size": 14.7, "mean_absolute_difference_in_changes_between_members_as_percent_of_their_mean_size": 26.4}, "CCSD(T) against ωB97M-V": {"on_each_member's_sign": {"agree": 4, "disagree": 0}, "on_each_pair's_order": {"agree": 5, "disagree": 0, "too_close_to_tell": 1}, "mean_difference": 11.6, "mean_absolute_difference_as_percent_of_the_mean_size": 18.2, "mean_absolute_difference_in_changes_between_members_as_percent_of_their_mean_size": 23.7}}}]}